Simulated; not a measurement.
{"material": "P6₃/mmc AgCoO₂(0001) on I-42m Cu₂CdSnS₄(103)", "family": "junctions of semiconductors and insulators", "design": {"substrate": "Cu2CdSnS4", "film": "AgCoO2", "fit": 1}, "method": "One abrupt interface between two stoichiometric slabs in vacuum, at 0 K, with the film strained to the substrate. Indices are on the axes of each space group's standard setting. Each crystal was relaxed beforehand in r²SCAN+rVV10 in VASP. The learned potential PET-MAD ranked its faces and endings, and with D3 chose the arrangement, and but for magnetic metals and some other magnets set the film's thinning and inner displacements and each slab's far face, which DFT holds as they are. r²SCAN+rVV10 in our DFT code (PAW, 480 eV, dipole correction) relaxed up to 6 Å on each side of the interface, and the same atoms of each slab alone, for up to three pairs of endings. The values are those of the pair with the highest work of separation less the cost of its two cuts, which is the potential's less what the bare slabs gain in DFT. Band edges are those of the unstrained bulk crystals in HSE06, plus any spin–orbit shift from r²SCAN in VASP, lined up by the atoms' potentials in each slab's middle, and followed to the interface along any field there.", "check_against_measurements": {"summary": "The valence offsets were compared with published measurements on 103 pairs, whatever face was measured, and the conduction offsets on 40, many of them derived from measured gaps. They were 0.91 and 0.93 eV off (root mean square). Half of the valence offsets were within 0.38 eV, but 19 missed by over 1 eV, and the worst by 3.9 eV. Sorted afterwards, those with a face that is said to be made neutral by a partly filled plane, or with a warning of a field, did no better than predicting no change, and those with a gap of over 6 eV were about 1.2 eV off. The work and the dipole are unchecked. About a fifth of the library was added after this comparison: most of its magnets, ordered alloys and semimetals, every crystal of over 24 atoms, and those with Pr, Nd or a noble gas.", "properties": {"valence offset": {"bar": "missed, with a mean error in a change of 0.92 eV, against a bar of 0.35 and 1.76 for predicting no change", "least_change_taken_as_resolved": "0.95 eV"}, "conduction offset": {"bar": "missed, with a mean error in a change of 0.70 eV, against a bar of 0.35 and 1.42 for predicting no change", "least_change_taken_as_resolved": "0.95 eV"}}}, "known_limit": "Our DFT code often warns that a k-mesh, which is shifted off Γ, lacks the crystal's symmetry. For 107 bulk crystals with that warning, the HSE06 gaps were within 0.1 eV of VASP's. Its effect on the slabs is untested.", "warnings": ["Nothing tests how far the two crystals would react in time, or whether this interface could be grown. Other faces, endings or oxygen contents can give very different values."], "caution": "Some of these results are doubtful; see the notes after them.", "substrate": {"formula": "Cu2CdSnS4", "space_group": "I-42m", "lattice_lengths_A": [5.559, 5.559, 10.857], "face": "(103)", "cells_in_the_ending": 1, "outer_planes_before_relaxing": "S, Sn at 0.5 Å, CuS at 1.2 Å, S at 1.6 Å", "on_the_relaxed_bare_face": "each element's outermost atom lies at a depth of 0.0 Å for S, 1.1 Å for Sn, 1.8 Å for Cu and 1.9 Å for Cd", "hse06_gap_eV": 1.07, "r2scan_rvv10_gap_without_spin_orbit_coupling_eV": 0.29, "spin_orbit_coupling_included": true, "bare_ionisation_energy_eV": 5.87, "bare_electron_affinity_eV": 4.8}, "film": {"formula": "AgCoO2", "space_group": "P6_3/mmc", "lattice_lengths_A": [2.853, 2.853, 12.242], "face": "(0001)", "cells_in_the_ending": 2, "outer_planes_before_relaxing": "Ag, O₂ at 2.1 Å", "on_the_relaxed_bare_face": "each element's outermost atom lies at a depth of 0.0 Å for Ag, 1.9 Å for O and 2.8 Å for Co", "note": "The lattice lengths are the unstrained crystal's, and the bare levels the strained film's.", "hse06_gap_eV": 2.8, "r2scan_rvv10_gap_without_spin_orbit_coupling_eV": 1.12, "spin_orbit_coupling_included": true, "bare_ionisation_energy_eV": 6.22, "bare_electron_affinity_eV": 3.43}, "fit": "8 cells of AgCoO₂(0001) on 1 of Cu₂CdSnS₄(103), with [11-20] along [010], in 55.3 Å² and 192 atoms; the film is strained by +0.7% and −2.6% in the plane and +0.7% along its normal", "values": {"valence_offset_eV": -0.69, "conduction_offset_eV": 1.04, "work_of_separation_J_per_m2": 1.47, "shortest_distance_across_A": 2.44, "interface_dipole_eV": -0.33, "alignment": "straddling (type I), with the lower conduction edge in Cu₂CdSnS₄ and the higher valence edge in Cu₂CdSnS₄"}, "standard_errors": {}, "definitions": {"valence_offset_eV": "The film's valence edge less the substrate's.", "conduction_offset_eV": "The film's conduction edge less the substrate's.", "work_of_separation_J_per_m2": "The energy to part the interface into two relaxed slabs, with the film still strained.", "shortest_distance_across_A": "The shortest distance between an atom of the substrate and one of the film.", "interface_dipole_eV": "How far joining raises the film's levels against the substrate's, from where a common vacuum level puts them."}, "search": ["the learned potential PET-MAD, with D3's dispersion, relaxed 32 placings of 2 pairs of endings, and has a work of separation of 1.55 J/m² for this one", "Cu₂CdSnS₄ ends, before relaxing and in one cell of its face, in S, Sn at 0.5 Å, CuS at 1.2 Å, S at 1.6 Å", "AgCoO₂(0001) is made neutral by a partly filled outer plane, and ends, before relaxing and in 2 cells of its face, in Ag, O₂ at 2.1 Å"], "other_endings": ["in the same DFT with Cu₂CdSnS₄ ending in CuS, Cd at 0.8 Å, CuS at 1.4 Å, S at 1.7 Å, which ranks 0.07 J/m² behind: valence offset −0.05 eV, conduction offset +1.68 eV, dipole +0.46 eV and work of separation 1.40 J/m², with a bare ionisation energy of 5.71 eV for Cu₂CdSnS₄ and O–Cu nearest across (its joined cell's furthest atom, of Ag, moved 2.51 Å; less sure, for charge in r²SCAN's own bands, states deep in a bare slab's gap, a rearranged joined cell and a rearranged bare slab)"], "bonding": "shortest distance across 2.44 Å (Ag–S, the film's atom first); contacts within 1.17 times their covalent radii and 0.7 Å of both atoms' shortest: Ag–S 9.0 per nm² at 2.44–2.71 Å, Ag–Cu 1.8 per nm² at 2.69 Å, Ag–Sn 3.6 per nm² at 2.79–2.87 Å", "structure": {"cell_A": [[5.559, 0.0, 0.0], [-2.779, 9.95, 0.0], [0.0, 0.0, 64.0]], "symbols": "Cu S Cd S Cu S Sn S Cu S Cd S Cu S Sn S Cu S Cd S Cu S Sn S Cu S Cd S Cu S Sn S Cu S Cd S Cu S Sn S Cu S Cd S Cu S Sn S Cu S Cd S Cu S Sn S Cu S Cd S Cu S Sn S Ag O O Co Co O O Ag Ag O O Co Co O O Ag Ag O O Co Co O O Ag Ag O O Co Co O O Ag Ag O O Co Co O O Ag Ag O O Co Co O O Ag Ag O O Co Co O O Ag Ag O O Co Co O O Ag Ag O O Co Co O O Ag Ag O O Co Co O O Ag Ag O O Co Co O O Ag Ag O O Co Co O O Ag Ag O O Co Co O O Ag Ag O O Co Co O O Ag Ag O O Co Co O O Ag Ag O O Co Co O O Ag", "substrate_atoms": 64, "positions_from_the_learned_potential_A": [[-0.04, 5.87, 8.41], [1.44, 4.51, 7.71], [0.38, 2.36, 8.69], [1.76, 0.43, 8.28], [-2.44, 9.23, 9.41], [-1.64, 7.0, 9.24], [2.78, 4.88, 9.71], [4.05, 2.87, 10.27], [2.57, 1.01, 10.31], [1.38, 9.27, 10.77], [0.02, 7.17, 11.23], [1.42, 5.13, 11.74], [-0.03, 3.35, 11.96], [1.35, 1.52, 12.21], [2.78, 9.52, 12.75], [-1.44, 7.56, 13.28], [2.78, 5.71, 13.5], [4.22, 3.93, 13.77], [2.78, 1.9, 14.26], [1.44, 9.81, 14.75], [-0.0, 8.04, 15.02], [1.34, 6.18, 15.23], [-0.0, 4.23, 15.78], [1.34, 2.27, 16.32], [-0.0, 0.42, 16.53], [-1.34, 8.59, 16.8], [2.78, 6.56, 17.29], [4.22, 4.52, 17.78], [2.78, 2.74, 18.05], [4.12, 0.89, 18.27], [-0.0, 8.88, 18.81], [1.34, 6.93, 19.35], [-0.0, 5.07, 19.57], [1.44, 3.3, 19.83], [-0.0, 1.26, 20.32], [-1.34, 9.18, 20.81], [2.78, 7.4, 21.08], [-1.44, 5.55, 21.3], [2.78, 3.59, 21.84], [4.12, 1.64, 22.38], [-0.0, 9.73, 22.6], [1.44, 7.96, 22.87], [-0.0, 5.92, 23.36], [1.44, 3.89, 23.85], [-0.0, 2.11, 24.12], [1.34, 0.26, 24.33], [2.78, 8.25, 24.87], [-1.44, 6.3, 25.41], [2.78, 4.44, 25.63], [4.23, 2.67, 25.94], [2.74, 0.67, 26.41], [1.41, 8.59, 26.85], [0.04, 6.79, 27.11], [1.33, 4.93, 27.3], [-0.02, 3.03, 27.98], [1.27, 1.01, 28.47], [2.77, 9.06, 28.64], [-1.26, 7.39, 28.85], [2.8, 5.47, 29.31], [4.1, 3.31, 29.96], [3.06, 1.35, 29.73], [1.36, 9.49, 30.46], [-0.28, 7.65, 31.16], [1.2, 5.66, 31.21], [0.45, 5.5, 56.29], [1.83, 6.48, 54.58], [3.23, 4.05, 54.55], [3.22, 2.37, 53.64], [1.84, 4.86, 53.58], [1.84, 3.2, 52.67], [3.23, 5.72, 52.65], [1.84, 3.22, 50.55], [3.22, 5.7, 50.55], [1.84, 3.22, 48.44], [3.23, 5.71, 48.44], [3.23, 2.38, 47.47], [1.84, 4.86, 47.47], [1.84, 6.51, 46.5], [3.23, 4.02, 46.5], [1.83, 6.51, 44.39], [3.22, 4.03, 44.39], [1.83, 6.51, 42.28], [3.22, 4.02, 42.28], [3.22, 2.38, 41.31], [1.83, 4.87, 41.31], [1.84, 3.22, 40.34], [3.22, 5.71, 40.34], [1.84, 3.22, 38.23], [3.22, 5.7, 38.23], [1.83, 3.22, 36.12], [3.21, 5.7, 36.15], [3.23, 2.39, 35.16], [1.83, 4.86, 35.15], [1.85, 6.52, 34.27], [3.25, 4.04, 34.2], [3.24, 6.2, 32.42], [3.23, 0.52, 56.29], [4.61, 1.5, 54.58], [-2.33, 9.02, 54.55], [3.22, 7.35, 53.64], [1.84, 9.83, 53.58], [1.84, 8.18, 52.67], [0.45, 0.75, 52.65], [1.84, 8.19, 50.55], [0.45, 0.73, 50.55], [1.84, 8.19, 48.44], [0.45, 0.73, 48.44], [3.23, 7.35, 47.47], [1.84, 9.84, 47.47], [4.62, 1.53, 46.5], [-2.33, 9.0, 46.5], [4.61, 1.54, 44.39], [-2.33, 9.0, 44.39], [4.61, 1.54, 42.28], [-2.34, 9.0, 42.28], [3.22, 7.35, 41.31], [1.83, 9.84, 41.31], [1.84, 8.2, 40.34], [0.45, 0.73, 40.34], [1.84, 8.19, 38.23], [0.45, 0.73, 38.23], [1.82, 8.2, 36.15], [0.45, 0.75, 36.14], [3.22, 7.36, 35.22], [1.83, 9.85, 35.19], [4.6, 1.53, 34.2], [-2.32, 9.0, 34.27], [-2.46, 9.13, 32.14], [3.23, 5.5, 56.29], [-0.94, 6.48, 54.58], [0.45, 4.05, 54.55], [0.45, 2.37, 53.64], [-0.94, 4.86, 53.58], [4.62, 3.2, 52.67], [0.45, 5.72, 52.65], [4.61, 3.22, 50.55], [0.45, 5.7, 50.55], [4.62, 3.22, 48.44], [0.45, 5.71, 48.44], [0.45, 2.38, 47.47], [-0.94, 4.86, 47.47], [-0.94, 6.51, 46.5], [0.45, 4.02, 46.5], [-0.94, 6.51, 44.39], [0.44, 4.03, 44.39], [-0.95, 6.51, 42.28], [0.44, 4.02, 42.28], [0.45, 2.38, 41.31], [-0.94, 4.87, 41.31], [4.61, 3.22, 40.34], [0.45, 5.71, 40.34], [4.61, 3.22, 38.23], [0.45, 5.7, 38.23], [4.63, 3.2, 36.14], [0.45, 5.71, 36.14], [0.44, 2.37, 35.14], [-0.95, 4.86, 35.19], [-0.98, 6.5, 34.25], [0.42, 4.01, 34.22], [-0.42, 3.82, 32.18], [0.45, 0.52, 56.29], [1.83, 1.5, 54.58], [0.45, 9.02, 54.55], [0.45, 7.35, 53.64], [-0.94, 9.83, 53.58], [-0.94, 8.18, 52.67], [3.23, 0.75, 52.65], [-0.94, 8.19, 50.55], [3.22, 0.73, 50.55], [-0.94, 8.19, 48.44], [3.23, 0.73, 48.44], [0.45, 7.35, 47.47], [-0.94, 9.84, 47.47], [1.84, 1.53, 46.5], [0.45, 9.0, 46.5], [1.83, 1.54, 44.39], [0.44, 9.0, 44.39], [1.83, 1.54, 42.28], [0.44, 9.0, 42.28], [0.45, 7.35, 41.31], [-0.94, 9.84, 41.31], [-0.94, 8.2, 40.34], [3.22, 0.73, 40.34], [-0.94, 8.19, 38.23], [3.22, 0.73, 38.23], [-0.93, 8.2, 36.16], [3.23, 0.75, 36.15], [0.44, 7.36, 35.16], [-0.93, 9.84, 35.2], [1.87, 1.51, 34.2], [0.45, 9.03, 34.23], [3.02, 0.77, 32.4]], "relaxed_positions_A": [[-0.04, 5.87, 8.41], [1.44, 4.51, 7.71], [0.38, 2.36, 8.69], [1.76, 0.43, 8.28], [-2.44, 9.23, 9.41], [-1.64, 7.0, 9.24], [2.78, 4.88, 9.71], [4.05, 2.87, 10.27], [2.57, 1.01, 10.31], [1.38, 9.27, 10.77], [0.02, 7.17, 11.23], [1.42, 5.13, 11.74], [-0.03, 3.35, 11.96], [1.35, 1.52, 12.21], [2.78, 9.52, 12.75], [-1.44, 7.56, 13.28], [2.78, 5.71, 13.5], [4.22, 3.93, 13.77], [2.78, 1.9, 14.26], [1.44, 9.81, 14.75], [0.0, 8.04, 15.02], [1.34, 6.18, 15.23], [0.0, 4.23, 15.78], [1.34, 2.27, 16.32], [0.0, 0.42, 16.53], [-1.34, 8.59, 16.8], [2.78, 6.56, 17.29], [4.22, 4.52, 17.78], [2.78, 2.74, 18.05], [4.12, 0.89, 18.27], [0.0, 8.88, 18.81], [1.34, 6.93, 19.35], [0.0, 5.07, 19.57], [1.44, 3.3, 19.83], [0.0, 1.26, 20.32], [-1.34, 9.18, 20.81], [2.78, 7.4, 21.08], [-1.44, 5.55, 21.3], [2.78, 3.59, 21.84], [4.12, 1.64, 22.38], [0.0, 9.73, 22.6], [1.44, 7.96, 22.87], [0.0, 5.92, 23.36], [1.44, 3.89, 23.85], [0.0, 2.11, 24.12], [1.34, 0.26, 24.33], [2.78, 8.25, 24.87], [-1.44, 6.3, 25.41], [2.78, 4.44, 25.63], [4.23, 2.67, 25.93], [2.74, 0.68, 26.4], [1.41, 8.59, 26.86], [0.02, 6.8, 27.12], [1.33, 4.93, 27.3], [-0.03, 3.03, 27.98], [1.26, 1.01, 28.46], [2.76, 9.07, 28.67], [-1.28, 7.39, 28.87], [2.76, 5.47, 29.32], [4.1, 3.32, 29.95], [3.03, 1.36, 29.75], [1.34, 9.51, 30.47], [-0.28, 7.66, 31.18], [1.2, 5.66, 31.25], [0.47, 5.49, 56.31], [1.85, 6.46, 54.61], [3.24, 4.04, 54.57], [3.24, 2.36, 53.66], [1.85, 4.85, 53.6], [1.85, 3.19, 52.69], [3.24, 5.71, 52.67], [1.85, 3.21, 50.57], [3.24, 5.69, 50.57], [1.85, 3.21, 48.46], [3.24, 5.7, 48.46], [3.24, 2.37, 47.49], [1.85, 4.85, 47.49], [1.85, 6.5, 46.53], [3.24, 4.01, 46.53], [1.85, 6.5, 44.41], [3.24, 4.01, 44.41], [1.85, 6.5, 42.3], [3.24, 4.01, 42.3], [3.24, 2.37, 41.33], [1.85, 4.85, 41.33], [1.85, 3.21, 40.36], [3.24, 5.7, 40.36], [1.85, 3.21, 38.25], [3.24, 5.69, 38.25], [1.85, 3.21, 36.13], [3.23, 5.68, 36.16], [3.25, 2.38, 35.15], [1.85, 4.85, 35.15], [1.86, 6.51, 34.27], [3.26, 4.02, 34.2], [3.26, 6.21, 32.45], [3.25, 0.51, 56.31], [4.63, 1.49, 54.61], [-2.32, 9.01, 54.57], [3.24, 7.34, 53.66], [1.85, 9.82, 53.6], [1.85, 8.16, 52.69], [0.46, 0.73, 52.67], [1.85, 8.18, 50.57], [0.46, 0.72, 50.57], [1.85, 8.18, 48.46], [0.46, 0.72, 48.46], [3.24, 7.34, 47.49], [1.85, 9.83, 47.49], [4.63, 1.52, 46.53], [-2.32, 8.98, 46.53], [4.63, 1.53, 44.41], [-2.32, 8.99, 44.41], [4.63, 1.52, 42.3], [-2.32, 8.99, 42.3], [3.24, 7.34, 41.33], [1.85, 9.83, 41.33], [1.85, 8.18, 40.36], [0.46, 0.72, 40.36], [1.85, 8.18, 38.25], [0.46, 0.72, 38.25], [1.84, 8.19, 36.16], [0.47, 0.73, 36.14], [3.24, 7.34, 35.22], [1.85, 9.84, 35.18], [4.63, 1.52, 34.19], [-2.3, 8.99, 34.27], [-2.48, 9.22, 32.15], [3.25, 5.49, 56.31], [-0.93, 6.46, 54.61], [0.46, 4.04, 54.57], [0.46, 2.36, 53.66], [-0.93, 4.85, 53.6], [4.63, 3.19, 52.69], [0.46, 5.71, 52.67], [4.63, 3.21, 50.57], [0.46, 5.69, 50.57], [4.63, 3.21, 48.46], [0.46, 5.7, 48.46], [0.46, 2.37, 47.49], [-0.93, 4.85, 47.49], [-0.93, 6.5, 46.53], [0.46, 4.01, 46.53], [-0.93, 6.5, 44.41], [0.46, 4.01, 44.41], [-0.93, 6.5, 42.3], [0.46, 4.01, 42.3], [0.46, 2.37, 41.33], [-0.93, 4.85, 41.33], [4.63, 3.21, 40.36], [0.46, 5.7, 40.36], [4.63, 3.21, 38.25], [0.46, 5.69, 38.25], [4.64, 3.2, 36.14], [0.47, 5.7, 36.14], [0.46, 2.36, 35.15], [-0.93, 4.84, 35.19], [-0.95, 6.49, 34.25], [0.44, 4.0, 34.21], [-0.48, 3.75, 32.2], [0.47, 0.51, 56.31], [1.85, 1.49, 54.61], [0.46, 9.01, 54.57], [0.46, 7.34, 53.66], [-0.93, 9.82, 53.6], [-0.93, 8.16, 52.69], [3.24, 0.73, 52.67], [-0.93, 8.18, 50.57], [3.24, 0.72, 50.57], [-0.93, 8.18, 48.46], [3.24, 0.72, 48.46], [0.46, 7.34, 47.49], [-0.93, 9.83, 47.49], [1.85, 1.52, 46.53], [0.46, 8.98, 46.53], [1.85, 1.53, 44.41], [0.46, 8.99, 44.41], [1.85, 1.52, 42.3], [0.46, 8.99, 42.3], [0.46, 7.34, 41.33], [-0.93, 9.83, 41.33], [-0.93, 8.18, 40.36], [3.24, 0.72, 40.36], [-0.93, 8.18, 38.25], [3.24, 0.72, 38.25], [-0.92, 8.19, 36.16], [3.24, 0.74, 36.14], [0.46, 7.35, 35.16], [-0.91, 9.83, 35.19], [1.88, 1.5, 34.19], [0.46, 8.99, 34.22], [3.01, 0.83, 32.39]], "largest_force_eV_per_A": 0.019}, "notes_on_the_results": {"warnings": ["Alone, the slab of AgCoO₂ has states deep in its gap, as a face that isn't fully reconstructed does. Its bare levels, the dipole and the work may therefore be far from a real surface's, and so may the line-up where the crystals hardly bond.", "The joined cell has next to no gap in r²SCAN, so the offsets depend on how the states there are filled.", "The joined cell has rearranged, moving an atom of Ag in AgCoO₂ by 2.2 Å, and another search could end elsewhere.", "Alone, the slab of AgCoO₂ has rearranged, moving an atom of Ag by 1.5 Å. Its bare levels are that slab's, and the work is measured against it."]}, "run_times": ["structure search with the learned potential PET-MAD and D3 (192 atoms): 454 s on 16 vCPUs (AMD EPYC).", "r²SCAN+rVV10 potentials and edges of a bulk crystal in our DFT code, 2 runs (8 atoms): 4 to 5 s each on 16 vCPUs (AMD EPYC).", "HSE06 band edges of a bulk crystal in our DFT code, 2 runs (8 atoms): 9 to 10 s each on 16 vCPUs (AMD EPYC).", "r²SCAN+rVV10 relaxation of a slab in our DFT code, 6 runs (64 to 192 atoms): 76 to 3,745 s each on 16 vCPUs (AMD EPYC, Intel Xeon).", "r²SCAN+rVV10 single point of a slab in our DFT code, 5 runs (64 to 192 atoms): 33 to 797 s each on 16 vCPUs (AMD EPYC, Intel Xeon)."]}